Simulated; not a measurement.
{"series": "Adsorption of the hydrides of C, N, O and F on Ru(0001), with a quarter layer of O in hcp hollows (2×2)", "what_changes": "the element", "about": "These values are gathered from the members' own records, and the series may have further members that aren't given here. A pair of members is compared in the methods that have both. The methods disagree on it if two put it in opposite orders, each by more than any stated margin, and it's otherwise too close to tell if one is within that margin. Signs are counted likewise. A percentage is null where the mean size is within the margin. Agreement between methods doesn't show that they're right.", "quantities": [{"quantity": "adsorption energy, in eV", "methods_and_checks": ["Plane-wave PAW DFT, with one adsorbate in a periodic slab's cell. A learned potential proposed the poses, r²SCAN+rVV10 relaxed the best, and the other functionals took its lowest structure, which they relaxed again on metals and left as it was elsewhere, so another form may be lower in them. Each value is for the lowest structure found in which the adsorbate stays whole, counted from the clean slab and the free adsorbate, and is negative for binding. A member that reacted in every start, or in effect in its lowest structure, is missing. Reactions weren't searched for and no barrier was calculated, so a member with no remark on a lower product may be only metastable too. Members can also differ in their cell, as each one's coverage shows, and unlike surfaces in their slab's thickness and in how fully they're ended."], "members": [{"member": "CH4", "note": "1.0 per nm²; H partly bonded to the surface's Ru at 2.08 Å; its class is unchecked against measurements", "r²SCAN+rVV10": -0.37, "rev-vdW-DF2": -0.26, "vdW-DF2": -0.19}, {"member": "NH3", "note": "1.0 per nm²; N bonded to the surface's Ru at 2.18 Å; its class is unchecked against measurements", "r²SCAN+rVV10": -1.65, "rev-vdW-DF2": -1.51, "vdW-DF2": -1.2, "RPBE": -0.92}, {"member": "H2O", "note": "1.0 per nm²; O bonded to the surface's Ru at 2.24 Å; its class is unchecked against measurements", "r²SCAN+rVV10": -1.01, "rev-vdW-DF2": -0.85, "vdW-DF2": -0.66, "RPBE": -0.38}, {"member": "HF", "note": "1.0 per nm²; F bonded to the surface's Ru at 2.40 Å, hydrogen-bonded; its class is unchecked against measurements", "r²SCAN+rVV10": -0.55, "rev-vdW-DF2": -0.39, "vdW-DF2": -0.34, "RPBE": -0.16}], "agreement": {"margin": 0.05, "all methods": {"on_each_member's_sign": {"agree": 4, "disagree": 0}, "on_each_pair's_order": {"agree": 6, "disagree": 0}}, "rev-vdW-DF2 against r²SCAN+rVV10": {"on_each_member's_sign": {"agree": 4, "disagree": 0}, "on_each_pair's_order": {"agree": 6, "disagree": 0}, "mean_difference": 0.142, "mean_absolute_difference_as_percent_of_the_mean_size": 15.9, "mean_absolute_difference_in_changes_between_members_as_percent_of_their_mean_size": 4.0}, "vdW-DF2 against r²SCAN+rVV10": {"on_each_member's_sign": {"agree": 4, "disagree": 0}, "on_each_pair's_order": {"agree": 6, "disagree": 0}, "mean_difference": 0.297, "mean_absolute_difference_as_percent_of_the_mean_size": 33.2, "mean_absolute_difference_in_changes_between_members_as_percent_of_their_mean_size": 22.1}, "RPBE against r²SCAN+rVV10": {"on_each_member's_sign": {"agree": 3, "disagree": 0}, "on_each_pair's_order": {"agree": 3, "disagree": 0}, "mean_difference": 0.583, "mean_absolute_difference_as_percent_of_the_mean_size": 54.5, "mean_absolute_difference_in_changes_between_members_as_percent_of_their_mean_size": 30.9}}}]}